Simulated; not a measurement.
{"subject": "Diffusion of Si along the Σ5 (001) twist boundary of W (bcc)", "series": ["Solutes and the host's own atoms diffusing along the Σ5 (001) twist boundary of W (bcc), in which the moving element changes", "Diffusion of Si along grain boundaries of W (bcc), in which the boundary changes", "Diffusion of Si along the Σ5 (001) twist boundary of metals, in which the host changes"], "method": "Plane-wave PAW r²SCAN, at a cutoff of 330 eV, with no spin–orbit coupling, zero-point energy, tunnelling or entropy. The periodic cell has 164 sites and one defect, 10.0 Å from its images. Its size is fixed, as are the atoms at its second boundary, 13.9 Å away on one side and 12.6 Å on the other side. The perfect crystal's cell has 128 sites, and meshes that are about as dense. A learned potential proposed the defect's forms and the hops between them, some of several atoms at once, within about 4.5 Å of the boundary. An optimiser of ours then relaxed on r²SCAN's forces the forms that might be lowest, and the forms and saddles of the lowest routes, aiming at 0.03 eV/Å, on 4 k-points and with a Gaussian smearing of 0.25 eV. Those runs had no spin. It passed by those of the host's hops that the potential, corrected by the case's DFT results, put about 0.3 eV or more under their route's top. Hops in which atoms pass from site to site in a ring round the cell were left out. Each relaxed hop was traced from end to end, in steps that move no atom by more than about 1 Å, so a short one may have no points but its ends and its top. No frequencies were calculated. Each energy is a single point on 23 k-points, with a search for lower electronic states, extrapolated from a smearing of 0.15 eV. There the program solves a few k-points and interpolates to the rest, and the search's trials take a coarser mesh. The other methods are such single points on r²SCAN's deciding structures, on 23 k-points, scaled to their own volume of W: PBEsol (330 eV, lengths × 0.9952) and RPBE (330 eV, lengths × 1.0091). Lengths, charges and moments are r²SCAN's. A route is a chain of hops that carries Si on without end, at least partly along the named direction, and its migration barrier is its highest point over that defect's lowest form. A guest and its vacancy or extra atom travel together, within about half the cell's width, so routes on which they part are left out. Each activation energy counts from the lowest state in its own cell, so where the boundary binds the mover it can have a higher one than the crystal and still carry more. An activation energy adds the cost of forming that defect from the lowest state of Si in the same cell, with the host's atoms taken from or given to the perfect crystal.", "known_errors": "In random cases without a gap, a second search, twice as hard and on another potential, changed the easiest direction's value by 0.03 eV on average (2% of the mean value), and by over 0.1 eV in 4 of 32, and the other direction's by 0.02 eV on average (1% of the mean value), and by over 0.1 eV in 3 of 32. In tests, mostly of metals' grain boundaries, a new search in a cell of about twice the area changed the easiest direction's value by 0.15 eV on average (8% of the mean value), and by over 0.1 eV in 7 of 12, and the other direction's by 0.13 eV on average (6% of the mean value), and by over 0.1 eV in 3 of 11. One ordered boundary or interface at 0 K isn't a real one, which is more disordered and has many routes.", "lab_check": "This sort missed its lab check, of activation energies in metals. Differences between guests in one metal were off by 0.41 eV, or 148% of their measured size. Differences between metals' self-diffusion were off by 0.50 eV, or 54% of their measured size. Most guests' measurements are of the triple product, which includes segregation, and were compared with the route's top over the guest in the perfect crystal. The median of three of our higher-energy boundaries stood for a polycrystal. Each was taken in its easiest direction, though a real polycrystal needs the harder ones too.", "clean_boundary": {"method": "r²SCAN", "crystal": "bcc", "sigma": 5, "disorientation_deg": 36.87, "energy_J_m2": 3.017, "excess_volume_A": 0.27, "work_of_separation_J_m2": 5.6, "roomiest_hole_radius_A": 2.18, "roomiest_hole_radius_in_the_bulk_A": 1.77, "repeat_in_coincidence_cells": 1, "found_by": "A search of 3,122 trials on interatomic potentials, ranked by the learned PET-MAD, varied the grains' slide, the boundary's number of atoms and its repeat, at the crystal's composition. r²SCAN relaxed the lowest candidates, and this is the lowest of those that ended soundly, or the simplest that ties with it. Another form lies within 3% of its energy."}, "in_the_perfect_crystal": [{"defect": "Si on a site", "searched": {"PET-MAD": {"starts": 5, "forms": 1}, "r²SCAN": {"forms": 1}}, "forms": [{"form": "A", "Si": {"neighbours_A": {"W": [2.75, 2.75, 2.75, 2.75, 2.75, 2.75, 2.75, 2.75, 3.14, 3.14, 3.14, 3.14, 3.14, 3.14]}, "next_atom_beyond_those_A": 4.48, "Voronoi_volume_A3": 15.9, "from_the_nearest_W_site_A": 0.0, "Bader_charge_e": -0.4}, "over_the_lowest_form_eV": {"r²SCAN": 0.0}}], "lowest_form_over_the_lowest_state_of_Si_here_eV": {"r²SCAN": 0.0, "PBEsol": 0.0, "RPBE": 0.0}}, {"defect": "Si in place of W, with one W vacancy", "searched": {"PET-MAD": {"starts": 25, "forms": 5, "paths": 8}, "r²SCAN": {"forms": 2, "paths": 2}}, "forms": [{"form": "A", "Si": {"neighbours_A": {"W": [2.7, 2.7, 2.7, 2.8, 2.8, 2.8, 2.91, 3.01, 3.01, 3.01, 3.26, 3.26, 3.26]}, "next_atom_beyond_those_A": 4.3, "Voronoi_volume_A3": 17.7, "from_the_nearest_W_site_A": 0.19, "Bader_charge_e": -0.38}, "emptiest_W_site_before_it_was_emptied": {"neighbours_A": {"W": [2.74, 2.74, 2.74, 2.74, 2.74, 2.74, 2.74, 2.74, 3.17, 3.17, 3.17, 3.17, 3.17, 3.17]}, "next_atom_beyond_those_A": 4.48, "Voronoi_volume_A3": 15.9}, "nearest_atom_to_that_site_now_A": 2.56, "Si_to_that_A": 2.56, "over_the_lowest_form_eV": {"r²SCAN": 0.0}}, {"form": "B", "Si": {"neighbours_A": {"W": [2.72, 2.72, 2.72, 2.72, 2.77, 2.77, 2.77, 2.77, 3.13, 3.13, 3.13, 3.13, 3.18]}, "next_atom_beyond_those_A": 4.43, "Voronoi_volume_A3": 16.1, "from_the_nearest_W_site_A": 0.04, "Bader_charge_e": -0.48}, "emptiest_W_site_before_it_was_emptied": {"neighbours_A": {"W": [2.74, 2.74, 2.74, 2.74, 2.74, 2.74, 2.74, 2.74, 3.17, 3.17, 3.17, 3.17, 3.17, 3.17]}, "next_atom_beyond_those_A": 4.48, "Voronoi_volume_A3": 15.9}, "nearest_atom_to_that_site_now_A": 2.71, "Si_to_that_A": 3.13, "over_the_lowest_form_eV": {"r²SCAN": 0.31}}], "lowest_form_over_the_lowest_state_of_Si_here_eV": {"r²SCAN": 3.23, "PBEsol": 3.13, "RPBE": 2.9}, "main_hops": [{"hop": 1, "between_forms": ["A", "A"], "atoms_that_move_A": [["Si", 2.37]], "Si_at_the_top": {"neighbours_A": {"W": [2.62, 2.62, 2.62, 2.62, 2.62, 2.62]}, "next_atom_beyond_those_A": 3.43, "Voronoi_volume_A3": 19.1, "Bader_charge_e": -0.27}, "top_over_its_two_ends_eV": {"r²SCAN": [0.36, 0.36]}, "top_over_the_lowest_form_eV": {"r²SCAN": 0.36}}, {"hop": 2, "between_forms": ["A", "B"], "atoms_that_move_A": [["W", 2.68]], "W_at_the_top": {"neighbours_A": {"W": [2.64, 2.64, 2.7, 2.72, 2.72], "Si": [2.65]}, "next_atom_beyond_those_A": 3.22, "Voronoi_volume_A3": 19.4, "Bader_charge_e": 0.14}, "top_over_its_two_ends_eV": {"r²SCAN": [2.02, 1.71]}, "top_over_the_lowest_form_eV": {"r²SCAN": 2.02}}], "lowest_route_in_any_direction": {"hops_in_a_repeat": 5, "repeat_A": 2.74, "highest_hop": 2, "migration_barrier_eV": {"r²SCAN": 2.02, "PBEsol": 1.84, "RPBE": 1.79}}}, {"defect": "Si as an interstitial, or on a site beside an interstitial W atom", "not_calculated": "The learned potential put this defect's forms, and any routes that it found, over 1 eV above another's."}], "at_the_boundary": [{"defect": "Si on a site", "searched": {"PET-MAD": {"starts": 42, "forms": 26}, "r²SCAN": {"forms": 2}}, "forms": [{"form": "A", "Si": {"height_A": 0.16, "neighbours_A": {"W": [2.62, 2.63, 2.63, 2.66, 2.7, 2.7, 2.74, 2.75, 2.83, 2.93]}, "next_atom_beyond_those_A": 3.56, "Voronoi_volume_A3": 15.6, "from_the_nearest_W_site_A": 0.16, "Bader_charge_e": -0.51}, "over_the_lowest_form_eV": {"r²SCAN": 0.0}}, {"form": "B", "Si": {"height_A": 0.17, "neighbours_A": {"W": [2.62, 2.63, 2.63, 2.66, 2.69, 2.71, 2.75, 2.75, 2.83, 2.93]}, "next_atom_beyond_those_A": 3.56, "Voronoi_volume_A3": 15.6, "from_the_nearest_W_site_A": 0.16, "Bader_charge_e": -0.51}, "over_the_lowest_form_eV": {"r²SCAN": 0.01}}], "lowest_form_over_the_lowest_state_of_Si_here_eV": {"r²SCAN": 0.0, "PBEsol": 0.0, "RPBE": 0.0}}, {"defect": "Si in place of W, with one W vacancy", "not_calculated": "The learned potential put this defect's forms, and any routes that it found, over 1 eV above another's."}, {"defect": "Si as an interstitial, or on a site beside an interstitial W atom", "searched": {"PET-MAD": {"starts": 348, "forms": 71, "paths": 558}, "r²SCAN": {"forms": 9, "paths": 3, "further_tops_looked_at": 2}}, "forms": [{"form": "A", "Si": {"height_A": 0.04, "neighbours_A": {"W": [2.36, 2.37, 2.45, 2.46, 2.46, 2.47, 2.48]}, "next_atom_beyond_those_A": 3.47, "Voronoi_volume_A3": 13.5, "from_the_nearest_W_site_A": 2.05, "Bader_charge_e": -0.49}, "over_the_lowest_form_eV": {"r²SCAN": 0.0}}, {"form": "B", "Si": {"height_A": 1.45, "neighbours_A": {"W": [2.37, 2.38, 2.39, 2.46, 2.48, 2.57, 2.59]}, "next_atom_beyond_those_A": 3.01, "Voronoi_volume_A3": 13.3, "from_the_nearest_W_site_A": 2.01, "Bader_charge_e": -0.42}, "over_the_lowest_form_eV": {"r²SCAN": 0.53}}, {"form": "C", "Si": {"height_A": 0.39, "neighbours_A": {"W": [2.31, 2.38, 2.39, 2.56, 2.61, 2.66, 2.75, 2.81, 2.81, 3.04]}, "next_atom_beyond_those_A": 3.7, "Voronoi_volume_A3": 13.4, "from_the_nearest_W_site_A": 1.29, "Bader_charge_e": -0.32}, "host_atoms_well_off_their_sites": 1, "over_the_lowest_form_eV": {"r²SCAN": 0.77}}], "lowest_form_over_the_lowest_state_of_Si_here_eV": {"r²SCAN": 0.67, "PBEsol": 0.71, "RPBE": 0.61}, "main_hops": [{"hop": 1, "between_forms": ["one that isn't listed", "one that isn't listed"], "atoms_that_move_A": [["Si", 3.26], ["W", 1.28]], "Si_at_the_top": {"height_A": 0.45, "neighbours_A": {"W": [2.31, 2.32, 2.48, 2.49, 2.5, 2.58, 2.59]}, "next_atom_beyond_those_A": 3.42, "Voronoi_volume_A3": 14.3, "Bader_charge_e": -0.54}, "top_over_the_lowest_form_eV": {"r²SCAN": 1.83}}, {"hop": 2, "between_forms": ["B", "C"], "atoms_that_move_A": [["Si", 3.28], ["W", 1.25]], "Si_at_the_top": {"height_A": 0.45, "neighbours_A": {"W": [2.31, 2.31, 2.49, 2.49, 2.49, 2.58, 2.59]}, "next_atom_beyond_those_A": 3.43, "Voronoi_volume_A3": 14.3, "Bader_charge_e": -0.54}, "top_over_its_two_ends_eV": {"r²SCAN": [1.36, 1.12]}, "top_over_the_lowest_form_eV": {"r²SCAN": 1.89}}], "lowest_route_along_[310]": {"hops_in_a_repeat": 4, "repeat_A": {"[310]": 5.01, "[-130]": 5.01}, "highest_hop": 2, "migration_barrier_eV": {"r²SCAN": 1.89, "PBEsol": 1.85, "RPBE": 1.73}}, "lowest_route_along_[-130]": {"hops_in_a_repeat": 4, "repeat_A": {"[310]": 5.01, "[-130]": 5.01}, "highest_hop": 2, "migration_barrier_eV": {"r²SCAN": 1.89, "PBEsol": 1.85, "RPBE": 1.73}}}], "result": {"in the perfect crystal": {"carried_in_r²SCAN_by": "Si in place of W, with one W vacancy", "activation_energy_eV": {"r²SCAN": 5.25, "PBEsol": 4.98, "RPBE": 4.69}}, "along [310]": {"carried_in_r²SCAN_by": "Si as an interstitial, or on a site beside an interstitial W atom", "activation_energy_eV": {"r²SCAN": 2.57, "PBEsol": 2.55, "RPBE": 2.34}}, "along [-130]": {"carried_in_r²SCAN_by": "Si as an interstitial, or on a site beside an interstitial W atom", "activation_energy_eV": {"r²SCAN": 2.57, "PBEsol": 2.55, "RPBE": 2.34}}, "segregation_energy_eV_negative_if_bound": {"r²SCAN": -1.63, "PBEsol": -1.41, "RPBE": -1.46}, "easiest_top_over_the_lowest_state_in_the_perfect_crystal_eV": {"r²SCAN": 0.94, "PBEsol": 1.14, "RPBE": 0.88}, "easiest_direction_less_the_perfect_crystal_eV": {"r²SCAN": -2.69, "PBEsol": -2.43, "RPBE": -2.34}, "agreement": "The methods agree on the sign. In r²SCAN, PBEsol and RPBE the activation energy is lower along the boundary. They span 0.35 eV, or 13% of the largest.", "with_the_segregation_energy_counted": {"about": "That difference plus the segregation energy is the change in the activation energy of the flux of Si, while it's dilute and in equilibrium with the perfect crystal. A strongly bound one soon fills its sites, and then gains less.", "easiest_direction_less_the_perfect_crystal_eV": {"r²SCAN": -4.31, "PBEsol": -3.84, "RPBE": -3.8}, "agreement": "The methods agree on the sign. In r²SCAN, PBEsol and RPBE that flux has a lower activation energy along the boundary. They span 0.51 eV, or 12% of the largest."}, "log10_rates": {"about": "The common logarithm of (kT/h) exp(−E/kT), per second, with that activation energy as E. The prefactor is assumed, and entropies and correlation are left out, so it may be off by a few powers of ten.", "at_100_C": {"easiest direction": {"r²SCAN": -21.8, "PBEsol": -21.5, "RPBE": -18.7, "spread": 3.1}, "perfect crystal": {"r²SCAN": -58.0, "PBEsol": -54.4, "RPBE": -50.5, "spread": 7.5}}, "at_400_C": {"easiest direction": {"r²SCAN": -6.1, "PBEsol": -5.9, "RPBE": -4.4, "spread": 1.7}, "perfect crystal": {"r²SCAN": -26.2, "PBEsol": -24.1, "RPBE": -22.0, "spread": 4.2}}}}, "structures": {"of": "Si as an interstitial, or on a site beside an interstitial W atom, at the boundary, relaxed in r²SCAN", "cell_A": [[10.0212, 0.0, 0.0], [0.0, 10.0212, 0.0], [-1.0159, -0.998, 26.5271]], "boundary_at_z_A": 13.26, "symbols": "W W W W W W W W W W W W W W W W W W W W W W W W W W W W W W W W W W W W W W W W W W W W W W W W W W W W W W W W W W W W W W W W W W W W W W W W W W W W W W W W W W W W W W W W W W W W W W W W W W W W W W W W W W W W W W W W W W W W W W W W W W W W W W W W W W W W W W W W W W W W W W W W W W W W W W W W W W W W W W W W W W W W Si", "lowest_form_A": [[3.92, 2.61, 0.4], [5.11, -0.62, 0.41], [2.42, -0.07, 0.87], [6.6, 2.07, 0.87], [4.51, -4.01, 0.87], [4.86, 0.54, 24.97], [2.14, -0.53, 24.98], [2.71, -3.55, 25.26], [4.3, 3.55, 25.27], [6.58, -1.28, 25.9], [5.44, -3.73, 25.91], [8.94, 7.62, 0.4], [10.12, 4.39, 0.41], [7.43, 4.94, 0.87], [11.61, 7.08, 0.87], [9.52, 1.0, 0.87], [9.87, 5.56, 24.97], [7.15, 4.48, 24.98], [7.72, 1.46, 25.26], [9.31, 8.56, 25.27], [11.58, 3.73, 25.9], [10.45, 1.28, 25.91], [7.5, -0.05, 2.28], [6.53, -2.96, 2.28], [3.54, -2.0, 2.36], [5.48, 4.0, 2.36], [4.51, 1.0, 2.43], [5.52, -1.0, 3.88], [3.5, 3.0, 3.88], [4.51, -4.01, 3.92], [6.53, 2.0, 3.93], [2.49, 0.0, 3.94], [7.52, -0.01, 5.47], [3.51, -2.0, 5.49], [6.51, -3.0, 5.48], [5.51, 4.01, 5.49], [4.51, 1.0, 5.52], [5.51, -1.0, 7.05], [4.51, -4.01, 7.07], [6.51, 2.0, 7.07], [3.51, 3.0, 7.07], [2.51, 0.01, 7.09], [7.53, -0.01, 8.6], [3.5, -2.0, 8.63], [0.51, -1.0, 8.63], [6.51, -3.0, 8.65], [4.51, 1.0, 8.69], [5.51, -1.02, 10.17], [4.52, -4.01, 10.21], [6.5, 1.99, 10.19], [3.49, 2.96, 10.28], [2.52, 0.05, 10.29], [0.52, -1.01, 11.72], [3.44, -2.07, 11.74], [7.62, -0.09, 11.6], [4.82, 0.81, 12.04], [6.32, -2.83, 11.96], [3.47, 2.77, 13.22], [2.53, 0.24, 13.22], [4.5, -4.4, 13.67], [6.0, 2.74, 14.1], [6.8, -0.46, 14.16], [4.25, -1.57, 14.14], [4.87, 0.64, 15.54], [6.17, -2.68, 15.48], [1.99, -0.58, 15.7], [4.0, 3.6, 15.71], [3.0, -3.5, 15.72], [6.96, -0.5, 17.2], [4.99, -4.49, 17.22], [5.98, 2.51, 17.25], [3.0, 1.51, 17.24], [4.04, -1.5, 17.19], [4.99, 0.51, 18.78], [6.01, -2.5, 18.78], [3.99, 3.52, 18.81], [3.0, -3.5, 18.81], [2.01, -0.51, 18.81], [1.0, -2.5, 20.36], [7.0, -0.49, 20.36], [5.0, -4.51, 20.36], [3.0, 1.51, 20.38], [4.01, -1.5, 20.38], [6.0, -2.5, 21.94], [4.97, 0.5, 21.94], [3.0, -3.49, 21.95], [4.0, 3.5, 21.95], [2.03, -0.49, 21.95], [1.0, -2.5, 23.45], [4.97, -4.55, 23.46], [7.04, -0.45, 23.46], [2.89, 1.62, 23.62], [4.11, -1.61, 23.61], [12.52, 4.96, 2.28], [11.54, 2.06, 2.28], [8.55, 3.01, 2.35], [10.5, 9.01, 2.36], [9.52, 6.01, 2.43], [10.53, 4.01, 3.88], [8.52, 8.01, 3.88], [9.52, 1.0, 3.92], [11.54, 7.01, 3.93], [7.5, 5.01, 3.93], [12.53, 5.0, 5.48], [8.52, 3.0, 5.48], [11.52, 2.01, 5.49], [10.52, 9.02, 5.49], [9.52, 6.01, 5.51], [10.53, 4.01, 7.05], [9.53, 1.0, 7.06], [11.53, 7.01, 7.07], [8.52, 8.01, 7.06], [7.51, 5.02, 7.07], [12.54, 5.0, 8.63], [8.51, 3.02, 8.6], [5.5, 4.0, 8.64], [11.53, 2.01, 8.68], [9.53, 6.0, 8.66], [10.53, 4.02, 10.17], [9.54, 1.01, 10.18], [11.52, 7.02, 10.21], [8.54, 7.94, 10.22], [7.5, 5.08, 10.23], [5.49, 4.01, 11.72], [8.43, 3.09, 11.6], [12.6, 5.08, 11.74], [9.71, 5.84, 11.97], [11.22, 2.19, 12.03], [8.6, 7.76, 13.29], [7.42, 5.27, 13.29], [9.99, 0.3, 14.08], [11.52, 7.42, 13.68], [11.76, 4.58, 14.14], [9.21, 3.46, 14.16], [9.85, 5.68, 15.49], [11.15, 2.37, 15.54], [6.97, 4.49, 15.75], [9.05, 8.55, 15.75], [8.01, 1.51, 15.77], [11.97, 4.51, 17.19], [10.03, 0.5, 17.25], [11.03, 7.5, 17.22], [8.01, 6.52, 17.26], [9.05, 3.52, 17.21], [10.01, 5.51, 18.78], [11.02, 2.51, 18.78], [9.01, 8.53, 18.82], [8.01, 1.51, 18.81], [7.01, 4.51, 18.82], [6.0, 2.51, 20.37], [12.01, 4.52, 20.36], [10.02, 0.5, 20.37], [8.01, 6.52, 20.39], [9.02, 3.51, 20.38], [11.02, 2.51, 21.94], [9.98, 5.51, 21.94], [8.01, 1.52, 21.95], [9.01, 8.51, 21.95], [7.04, 4.52, 21.96], [6.0, 2.51, 23.46], [9.98, 0.46, 23.46], [12.05, 4.56, 23.46], [7.9, 6.63, 23.62], [9.12, 3.4, 23.61], [7.98, 1.51, 13.3]], "top_of_the_easiest_route_A": [[3.92, 2.61, 0.4], [5.11, -0.62, 0.41], [2.42, -0.07, 0.87], [6.6, 2.07, 0.87], [4.51, -4.01, 0.87], [4.86, 0.54, 24.97], [2.14, -0.53, 24.98], [2.71, -3.55, 25.26], [4.3, 3.55, 25.27], [6.58, -1.28, 25.9], [5.44, -3.73, 25.91], [8.94, 7.62, 0.4], [10.12, 4.39, 0.41], [7.43, 4.94, 0.87], [11.61, 7.08, 0.87], [9.52, 1.0, 0.87], [9.87, 5.56, 24.97], [7.15, 4.48, 24.98], [7.72, 1.46, 25.26], [9.31, 8.56, 25.27], [11.58, 3.73, 25.9], [10.45, 1.28, 25.91], [7.49, -0.04, 2.27], [6.52, -2.94, 2.26], [3.53, -1.98, 2.35], [5.48, 4.01, 2.35], [4.5, 1.02, 2.41], [5.5, -0.98, 3.86], [3.48, 3.03, 3.86], [4.49, -3.98, 3.91], [6.52, 2.03, 3.92], [2.46, 0.03, 3.91], [7.49, 0.03, 5.46], [3.48, -1.97, 5.47], [6.49, -2.96, 5.47], [5.48, 4.05, 5.47], [4.48, 1.04, 5.47], [5.48, -0.96, 7.03], [4.48, -3.96, 7.04], [6.49, 2.06, 7.04], [3.47, 3.06, 7.02], [2.46, 0.05, 7.04], [7.48, 0.05, 8.61], [3.45, -1.94, 8.6], [0.44, -0.96, 8.62], [6.48, -2.94, 8.67], [4.46, 1.06, 8.54], [5.46, -0.93, 10.14], [4.5, -3.92, 10.18], [6.48, 2.09, 10.14], [3.45, 3.09, 10.12], [2.41, 0.09, 10.15], [0.45, -0.95, 11.7], [3.41, -1.98, 11.72], [7.47, 0.08, 11.74], [4.47, 1.1, 11.45], [6.07, -2.67, 12.21], [3.54, 2.94, 13.14], [2.35, 0.24, 13.2], [4.86, -4.64, 14.02], [6.51, 2.47, 13.7], [6.92, -0.55, 14.23], [4.15, -1.65, 14.22], [5.08, 0.44, 15.98], [6.14, -2.71, 15.58], [2.0, -0.59, 15.69], [4.08, 3.44, 15.71], [3.02, -3.57, 15.7], [7.06, -0.58, 17.29], [5.04, -4.58, 17.23], [6.08, 2.46, 17.29], [3.04, 1.45, 17.28], [4.05, -1.6, 17.28], [5.04, 0.45, 18.9], [6.05, -2.57, 18.82], [4.04, 3.46, 18.83], [3.02, -3.57, 18.81], [2.03, -0.56, 18.83], [1.02, -2.55, 20.37], [7.04, -0.54, 20.39], [5.03, -4.55, 20.38], [3.02, 1.47, 20.41], [4.03, -1.55, 20.41], [6.03, -2.54, 21.96], [5.0, 0.46, 21.98], [3.02, -3.52, 21.96], [4.02, 3.47, 21.96], [2.05, -0.53, 21.96], [1.01, -2.52, 23.46], [4.99, -4.58, 23.46], [7.06, -0.47, 23.47], [2.9, 1.61, 23.62], [4.12, -1.64, 23.63], [12.5, 4.97, 2.27], [11.52, 2.07, 2.27], [8.54, 3.03, 2.35], [10.48, 9.02, 2.35], [9.51, 6.03, 2.42], [10.51, 4.04, 3.86], [8.5, 8.04, 3.87], [9.5, 1.03, 3.91], [11.52, 7.04, 3.92], [7.48, 5.04, 3.92], [12.5, 5.04, 5.46], [8.5, 3.04, 5.47], [11.49, 2.05, 5.46], [10.49, 9.06, 5.48], [9.49, 6.05, 5.51], [10.48, 4.06, 7.02], [9.48, 1.04, 7.05], [11.49, 7.06, 7.06], [8.48, 8.06, 7.06], [7.49, 5.07, 7.07], [12.5, 5.08, 8.6], [8.48, 3.07, 8.6], [5.48, 4.08, 8.59], [11.47, 2.07, 8.63], [9.48, 6.07, 8.68], [10.48, 4.06, 10.14], [9.46, 1.05, 10.21], [11.46, 7.07, 10.22], [8.44, 8.03, 10.29], [7.5, 5.13, 10.28], [5.51, 4.11, 11.67], [8.4, 3.01, 11.71], [12.58, 5.17, 11.72], [9.96, 5.58, 12.27], [11.3, 2.27, 11.93], [8.58, 7.72, 13.18], [7.47, 5.26, 13.26], [9.52, 0.6, 13.66], [11.26, 7.57, 13.88], [11.86, 4.54, 14.19], [9.25, 3.41, 14.15], [9.93, 5.59, 15.55], [11.2, 2.31, 15.51], [7.02, 4.38, 15.71], [9.09, 8.52, 15.69], [8.06, 1.46, 15.75], [12.03, 4.44, 17.2], [10.06, 0.46, 17.22], [11.05, 7.46, 17.21], [8.05, 6.46, 17.24], [9.09, 3.46, 17.21], [10.05, 5.47, 18.78], [11.06, 2.46, 18.79], [9.06, 8.47, 18.82], [8.06, 1.46, 18.84], [7.06, 4.47, 18.83], [6.04, 2.47, 20.39], [12.04, 4.47, 20.36], [10.05, 0.46, 20.37], [8.04, 6.47, 20.39], [9.06, 3.47, 20.39], [11.04, 2.48, 21.95], [10.01, 5.48, 21.95], [8.04, 1.49, 21.97], [9.04, 8.48, 21.96], [7.07, 4.49, 21.96], [6.02, 2.49, 23.46], [10.0, 0.44, 23.46], [12.07, 4.54, 23.47], [7.92, 6.62, 23.62], [9.13, 3.38, 23.62], [4.74, 0.72, 13.71]]}, "run_times": ["search for forms and paths on the learned potential PET-MAD, 14 runs (127 to 165 atoms): 2 to 1,376 s each on 8 vCPUs (AMD EPYC, Intel Xeon).", "search for forms and paths on the learned potential PET-MAD, 2 runs (163 to 165 atoms): 3,403 to 4,385 s each on 16 vCPUs (AMD EPYC).", "force constants on the learned potential PET-MAD, from which DFT's optimiser starts, 7 runs (164 to 165 atoms): 37 to 158 s each on 8 vCPUs (AMD EPYC, Intel Xeon).", "r²SCAN relaxations of forms, paths and saddles in the DFT code, 8 runs (164 to 165 atoms): 14 to 88 s each on one H100.", "r²SCAN single point, with a search for lower electronic states, in the DFT code, 4 runs (128 to 164 atoms): 241 to 1,132 s each on 16 vCPUs (AMD EPYC, Intel Xeon).", "PBEsol stresses of the perfect crystal, for its lattice, in the DFT code (1 atoms): 4 s on 16 vCPUs (AMD EPYC).", "PBEsol single point, with a search for lower electronic states, in the DFT code, 5 runs (127 to 164 atoms): 13 to 25 s each on one H100.", "RPBE stresses of the perfect crystal, for its lattice, in the DFT code (1 atoms): 5 s on 16 vCPUs (AMD EPYC).", "RPBE single point, with a search for lower electronic states, in the DFT code, 5 runs (127 to 164 atoms): 16 to 28 s each on one H100.", "r²SCAN single point, with a search for lower electronic states, in the DFT code, 10 runs (127 to 165 atoms): 30 to 52 s each on one H100.", "PBEsol single point, with a search for lower electronic states, in the DFT code, 4 runs (128 to 165 atoms): 88 to 799 s each on 16 vCPUs (AMD EPYC, AMD EPYC 9755, Intel Xeon 6975P-C).", "RPBE single point, with a search for lower electronic states, in the DFT code, 4 runs (128 to 165 atoms): 81 to 979 s each on 16 vCPUs (AMD EPYC, AMD EPYC 9755, Intel Xeon).", "r²SCAN relaxations of forms, paths and saddles in the DFT code, 5 runs (127 to 128 atoms): 395 to 624 s each on 8 vCPUs (Intel Xeon)."]}